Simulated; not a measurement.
{"formula": "Pt4Au", "space_group": "R-3m", "property": "plasma frequency and Fermi velocity", "method": {"name": "r²SCAN", "program": "The DFT code and BoltzTraP2 26.3.1", "known_error": "In our tests on 28 metals, its plasma frequencies missed the measured ones by 13% in the median and were mostly too high, most of all in the magnets Fe and FeSn, at 1.7 and 2.6 times the measured."}, "notes": ["BoltzTraP2 interpolated the bands from 786 irreducible k-points. The sums over the Fermi surface are at 300 K, without spin–orbit coupling. The plasma frequency is Drude's, unscreened. All electrons are taken to have one mean free path λ, which isn't calculated. Correlations that make electrons heavier are left out."], "structure": {"cell": {"a": 2.795, "c": 34.812}, "sites": [["Pt", "6c", 0, 0, 0.1993], ["Pt", "6c", 0, 0, 0.4018], ["Au", "3a", 0, 0, 0]], "relaxed_in": "r²SCAN", "starting_structure": "a guess, made by putting other elements into another crystal's structure, and relaxing or resizing it with learned potentials"}, "values": {"plasma_frequency_eV": 6.61, "rms_fermi_velocity_1e5_m_per_s": 4.04, "resistivity_times_mean_free_path_1e-16_ohm_m2": 5.57, "lowest_plasma_frequency_eV": 5.3, "highest_plasma_frequency_eV": 7.17, "resistivity_times_mean_free_path_along_best_axis_1e-16_ohm_m2": 4.66, "resistivity_times_mean_free_path_along_worst_axis_1e-16_ohm_m2": 9.12}, "ground_state": {"method": "r²SCAN", "program": "dft", "energy_above_hull_meV_per_atom": 25, "magnetic_order": "none"}, "notes_on_the_results": {"notes": ["The plasma frequency is 7.17 eV in the ab plane and 5.30 along c, with a root mean square of 6.61. On their own k-mesh, these sums have 1.61 states per eV and atom at the Fermi level.", "The resistivity times λ is 4.66 × 10⁻¹⁶ Ω m² in the ab plane and 9.12 along c, with a harmonic mean of 5.57."]}, "run_times": {"this_property": ["r²SCAN single point with band energies, 4 runs (5 atoms, 675 k-points): from 11 s (bands at 132 k-points) to 20 s (bands at 320 k-points) on 4 vCPUs (AMD EPYC), summing to 62 s.", "r²SCAN single point with band energies (5 atoms, 675 k-points, bands at 786 k-points): 10 s on 16 vCPUs (AMD EPYC).", "BoltzTraP2, band interpolation and Boltzmann transport, 3 runs (5 atoms, 11 bands): from 15 s (266 irreducible k-points) to 22 s (786 irreducible k-points) on 4 vCPUs (AMD EPYC), summing to 54 s.", "Together these used 10 vCPU-minutes."]}}